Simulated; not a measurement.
{"series": "Ru clusters on Rh(111)", "what_changes": "the number of atoms", "about": "These values are gathered from the members' own records, and the series may have further members that aren't given here. A pair of members is compared in the methods that have both. The methods disagree on it if two put it in opposite orders, each by more than any stated margin, and it's otherwise too close to tell if one is within that margin. Signs are counted likewise. A percentage is null where the mean size is within the margin. Agreement between methods doesn't show that they're right.", "quantities": [{"quantity": "binding of the last atom, against a lone adatom, in eV", "methods_and_checks": ["Slab DFT in our DFT code, on the lowest flat and heaped clusters that a search with learned potentials and DFT found. Each semilocal method relaxed those, and any hybrid's or VASP's values are single points. A positive binding is a gain. One that breaks or much stretches a bond of the slab counts as reacted, and is used only where no other was found, or where most clusters react. A cluster is heaped if an atom sits on top of others, or stands over 1.2 Å above one and clearly further from the slab, so an upright one counts. Any other is called flat, and can be tilted, puckered or even three-dimensional. Either may be a saddle. This method missed our own marks against measurements. In r²SCAN+rVV10, dimers' binding on metals had a median error of 47% (0.09 eV; always guessing the measured median gives 34%), too strong in 6 of 14, with the right sign in 10 of 11 changes over 0.1 eV. Lone atoms' binding, nearly all on metals, had a median error of 26% (0.53 eV; always guessing the measured median gives 15%), too strong in 21 of 26, with the right sign in 48 of 62 changes over 0.1 eV. Whether the flat cluster of six is the lower gave the observed wetting in 50 of 59 pairs, and wrongly said 'wets' in 9 and 'does not wet' in 0, while guessing that metals alone are wetted gets 50. No nitride, silica or passivated face was among these. The search can miss a form's lowest cluster, and the slab, its mesh or a sheet's cell can be too small. A search of twice the effort from another seed, on 25 random pairs whose surface mostly stays intact, ended over 0.1 eV lower for 8 of 129 structures and as much higher for 1 (by at most 1.2 eV, or 11% of that one's binding against free atoms). It found 6 forms that the first hadn't, and missed 3. With a denser mesh (and a metal one layer thicker) or a wider sheet, the binding per atom of 12 clusters of four against free atoms moved by at most 0.09 eV (2%). Heaped less flat moved by at most 0.11 eV (10% of its mean size), but for one case whose new search missed the lowest heap, by 2.0 eV."], "members": [{"member": "2 atoms", "note": "Its own record lists doubts.", "PBEsol": 0.98, "r²SCAN+rVV10": 0.53, "RPBE": 0.73}, {"member": "3 atoms", "note": "Its own record lists doubts.", "PBEsol": 1.38, "r²SCAN+rVV10": 1.03, "RPBE": 1.08}, {"member": "4 atoms", "note": "Its own record lists doubts.", "PBEsol": 1.52, "r²SCAN+rVV10": 1.25, "RPBE": 1.27}, {"member": "5 atoms", "note": "Its own record lists doubts.", "PBEsol": 1.25, "r²SCAN+rVV10": 0.9, "RPBE": 0.91}, {"member": "6 atoms", "note": "Its own record lists doubts.", "PBEsol": 1.69, "r²SCAN+rVV10": 1.34, "RPBE": 1.36}], "agreement": {"margin": 0.05, "all methods": {"on_each_member's_sign": {"agree": 5, "disagree": 0}, "on_each_pair's_order": {"agree": 10, "disagree": 0}}, "r²SCAN+rVV10 against PBEsol": {"on_each_member's_sign": {"agree": 5, "disagree": 0}, "on_each_pair's_order": {"agree": 10, "disagree": 0}, "mean_difference": -0.354, "mean_absolute_difference_as_percent_of_the_mean_size": 26.0, "mean_absolute_difference_in_changes_between_members_as_percent_of_their_mean_size": 21.3}, "RPBE against PBEsol": {"on_each_member's_sign": {"agree": 5, "disagree": 0}, "on_each_pair's_order": {"agree": 10, "disagree": 0}, "mean_difference": -0.294, "mean_absolute_difference_as_percent_of_the_mean_size": 21.6, "mean_absolute_difference_in_changes_between_members_as_percent_of_their_mean_size": 15.4}}}, {"quantity": "energy per atom over the bulk metal, in eV", "methods_and_checks": ["Slab DFT in our DFT code, on the lowest flat and heaped clusters that a search with learned potentials and DFT found. Each semilocal method relaxed those, and any hybrid's or VASP's values are single points. A positive binding is a gain. One that breaks or much stretches a bond of the slab counts as reacted, and is used only where no other was found, or where most clusters react. A cluster is heaped if an atom sits on top of others, or stands over 1.2 Å above one and clearly further from the slab, so an upright one counts. Any other is called flat, and can be tilted, puckered or even three-dimensional. Either may be a saddle. This method missed our own marks against measurements. In r²SCAN+rVV10, dimers' binding on metals had a median error of 47% (0.09 eV; always guessing the measured median gives 34%), too strong in 6 of 14, with the right sign in 10 of 11 changes over 0.1 eV. Lone atoms' binding, nearly all on metals, had a median error of 26% (0.53 eV; always guessing the measured median gives 15%), too strong in 21 of 26, with the right sign in 48 of 62 changes over 0.1 eV. Whether the flat cluster of six is the lower gave the observed wetting in 50 of 59 pairs, and wrongly said 'wets' in 9 and 'does not wet' in 0, while guessing that metals alone are wetted gets 50. No nitride, silica or passivated face was among these. The search can miss a form's lowest cluster, and the slab, its mesh or a sheet's cell can be too small. A search of twice the effort from another seed, on 25 random pairs whose surface mostly stays intact, ended over 0.1 eV lower for 8 of 129 structures and as much higher for 1 (by at most 1.2 eV, or 11% of that one's binding against free atoms). It found 6 forms that the first hadn't, and missed 3. With a denser mesh (and a metal one layer thicker) or a wider sheet, the binding per atom of 12 clusters of four against free atoms moved by at most 0.09 eV (2%). Heaped less flat moved by at most 0.11 eV (10% of its mean size), but for one case whose new search missed the lowest heap, by 2.0 eV."], "members": [{"member": "2 atoms", "note": "Its own record lists doubts.", "PBEsol": 1.92, "r²SCAN+rVV10": 1.81, "RPBE": 1.63}, {"member": "3 atoms", "note": "Its own record lists doubts.", "PBEsol": 1.62, "r²SCAN+rVV10": 1.56, "RPBE": 1.39}, {"member": "4 atoms", "note": "Its own record lists doubts.", "PBEsol": 1.44, "r²SCAN+rVV10": 1.38, "RPBE": 1.23}, {"member": "5 atoms", "note": "Its own record lists doubts.", "PBEsol": 1.39, "r²SCAN+rVV10": 1.34, "RPBE": 1.2}, {"member": "6 atoms", "note": "Its own record lists doubts.", "PBEsol": 1.27, "r²SCAN+rVV10": 1.24, "RPBE": 1.1}], "agreement": {"margin": 0.04, "all methods": {"on_each_member's_sign": {"agree": 5, "disagree": 0}, "on_each_pair's_order": {"agree": 9, "disagree": 0, "too_close_to_tell": 1}}, "r²SCAN+rVV10 against PBEsol": {"on_each_member's_sign": {"agree": 5, "disagree": 0}, "on_each_pair's_order": {"agree": 9, "disagree": 0, "too_close_to_tell": 1}, "mean_difference": -0.062, "mean_absolute_difference_as_percent_of_the_mean_size": 4.1, "mean_absolute_difference_in_changes_between_members_as_percent_of_their_mean_size": 11.1}, "RPBE against PBEsol": {"on_each_member's_sign": {"agree": 5, "disagree": 0}, "on_each_pair's_order": {"agree": 9, "disagree": 0, "too_close_to_tell": 1}, "mean_difference": -0.218, "mean_absolute_difference_as_percent_of_the_mean_size": 14.3, "mean_absolute_difference_in_changes_between_members_as_percent_of_their_mean_size": 18.3}}}, {"quantity": "heaped less flat, for the whole cluster (positive if flat is lower), in eV", "methods_and_checks": ["Slab DFT in our DFT code, on the lowest flat and heaped clusters that a search with learned potentials and DFT found. Each semilocal method relaxed those, and any hybrid's or VASP's values are single points. A positive binding is a gain. One that breaks or much stretches a bond of the slab counts as reacted, and is used only where no other was found, or where most clusters react. A cluster is heaped if an atom sits on top of others, or stands over 1.2 Å above one and clearly further from the slab, so an upright one counts. Any other is called flat, and can be tilted, puckered or even three-dimensional. Either may be a saddle. This method missed our own marks against measurements. In r²SCAN+rVV10, dimers' binding on metals had a median error of 47% (0.09 eV; always guessing the measured median gives 34%), too strong in 6 of 14, with the right sign in 10 of 11 changes over 0.1 eV. Lone atoms' binding, nearly all on metals, had a median error of 26% (0.53 eV; always guessing the measured median gives 15%), too strong in 21 of 26, with the right sign in 48 of 62 changes over 0.1 eV. Whether the flat cluster of six is the lower gave the observed wetting in 50 of 59 pairs, and wrongly said 'wets' in 9 and 'does not wet' in 0, while guessing that metals alone are wetted gets 50. No nitride, silica or passivated face was among these. The search can miss a form's lowest cluster, and the slab, its mesh or a sheet's cell can be too small. A search of twice the effort from another seed, on 25 random pairs whose surface mostly stays intact, ended over 0.1 eV lower for 8 of 129 structures and as much higher for 1 (by at most 1.2 eV, or 11% of that one's binding against free atoms). It found 6 forms that the first hadn't, and missed 3. With a denser mesh (and a metal one layer thicker) or a wider sheet, the binding per atom of 12 clusters of four against free atoms moved by at most 0.09 eV (2%). Heaped less flat moved by at most 0.11 eV (10% of its mean size), but for one case whose new search missed the lowest heap, by 2.0 eV."], "members": [{"member": "3 atoms", "note": "Its own record lists doubts.", "PBEsol": 1.83, "r²SCAN+rVV10": 1.77, "RPBE": 1.4}, {"member": "4 atoms", "note": "Its own record lists doubts.", "PBEsol": 1.37, "r²SCAN+rVV10": 1.38, "RPBE": 1.14}, {"member": "5 atoms", "note": "Its own record lists doubts.", "PBEsol": 0.44, "r²SCAN+rVV10": 0.44, "RPBE": 0.18}, {"member": "6 atoms", "note": "Its own record lists doubts.", "PBEsol": 0.98, "r²SCAN+rVV10": 0.66, "RPBE": 0.75}], "agreement": {"margin": 0.05, "all methods": {"on_each_member's_sign": {"agree": 4, "disagree": 0}, "on_each_pair's_order": {"agree": 6, "disagree": 0}}, "r²SCAN+rVV10 against PBEsol": {"on_each_member's_sign": {"agree": 4, "disagree": 0}, "on_each_pair's_order": {"agree": 6, "disagree": 0}, "mean_difference": -0.0925, "mean_absolute_difference_as_percent_of_the_mean_size": 8.4, "mean_absolute_difference_in_changes_between_members_as_percent_of_their_mean_size": 23.0}, "RPBE against PBEsol": {"on_each_member's_sign": {"agree": 4, "disagree": 0}, "on_each_pair's_order": {"agree": 6, "disagree": 0}, "mean_difference": -0.288, "mean_absolute_difference_as_percent_of_the_mean_size": 24.9, "mean_absolute_difference_in_changes_between_members_as_percent_of_their_mean_size": 13.8}}}]}